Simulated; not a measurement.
{"formula": "Rb2Sn4O7", "space_group": "P-1", "property": "orbital make-up of the electronic states", "method": {"name": "r²SCAN, with Löwdin's projections of the states", "program": "our DFT code", "known_error": "In our tests on 61 crystals, our DFT code and VASP agreed within 0.05 eV on a centre and 1 point on a share nine times in ten, but another choice of orbitals often changes a share by 10 to 60% of itself, and typically moves a centre by 0.1 eV, or by 0.3 for an early metal's d and 0.7 for a metal's p."}, "notes": ["Our DFT code projects the states on free atoms' orbitals, made orthogonal by Löwdin's method, and our own script averages over energy, so counts and shares are approximate.", "A shell's centre is the mean energy of the middle 80% of its filled states, over all its element's atoms, and its marks are the means around their 10% and 90% points. Its count includes its share of the bonds, so a formally empty shell has one too.", "What a shell has below the lowest energy that is counted, as in the 2s bands of N, O and F, is left out, so its count can be short.", "Energies are from the valence-band top, and states are counted down to −12 eV, or −17 for Rb 4p and Sn 5s. A shell may have gaps between its marks, so its centre is a mean and needn't be a level. Weight in a distant band can pull a mark far out, and the centre too.", "The shares of the highest filled and the lowest empty state are means over any states that are degenerate with them. Those within 0.3 eV can differ, since a flatter band nearby can outweigh that state.", "These states are calculated without spin–orbit coupling, which would split Rb 4p and Sn 5p.", "The remaining notes are on the crystal's structure and ground state.", "The gap in r²SCAN is typically 20 to 30% too narrow, by our tests."], "caution": "Some of these results are doubtful; see the notes after them.", "structure": {"cell": {"a": 6.364, "b": 7.319, "c": 10.125, "alpha": 79.94, "beta": 80.96, "gamma": 90}, "sites": [["Rb", "2i", 0.076, 0.3392, 0.1947], ["Rb", "2i", 0.4234, 0.6609, 0.8046], ["Sn", "2i", 0.0939, 0.8574, 0.1183], ["Sn", "2i", 0.2401, 0.1194, 0.5401], ["Sn", "2i", 0.2676, 0.6856, 0.4301], ["Sn", "2i", 0.403, 0.1427, 0.8821], ["O", "2i", 0.046, 0.8482, 0.3243], ["O", "2i", 0.1492, 0.9418, 0.9039], ["O", "2i", 0.1532, 0.3205, 0.8861], ["O", "2i", 0.2296, 0.8356, 0.5835], ["O", "2i", 0.3441, 0.6795, 0.1227], ["O", "2i", 0.3514, 0.0582, 0.0952], ["O", "2i", 0.4579, 0.1522, 0.6759]], "relaxed_in": "r²SCAN", "starting_structure": "a guess, made by putting other elements into another crystal's structure, and relaxing or resizing it with learned potentials"}, "values": {"filled_shells": {"Rb 4p": {"electrons_per_atom": 6.0, "centre_eV": -10.68, "lower_mark_eV": -11.4, "upper_mark_eV": -10.1}, "Sn 5s": {"electrons_per_atom": 1.1, "centre_eV": -5.49, "lower_mark_eV": -7.9, "upper_mark_eV": -0.5}, "Sn 5p": {"electrons_per_atom": 1.1, "centre_eV": -3.77, "lower_mark_eV": -6.0, "upper_mark_eV": -0.8}, "O 2p": {"electrons_per_atom": 5.1, "centre_eV": -3.42, "lower_mark_eV": -6.5, "upper_mark_eV": -1.9}}, "shares_within_0.3_eV_of_the_valence_band_top_percent": {"O 2p": 39, "Sn 5s": 35, "Sn 5p": 23, "the rest": 3}, "shares_within_0.3_eV_of_the_conduction_band_bottom_percent": {"Sn 5p": 24, "Sn 5s": 19, "O 2p": 17, "the rest": 40}, "shares_of_the_highest_filled_state_percent": {"O 2p": 43, "Sn 5s": 36, "Sn 5p": 18, "the rest": 3}, "shares_of_the_lowest_empty_state_percent": {"Sn 5p": 22, "Sn 5s": 18, "O 2p": 15, "the rest": 45}}, "ground_state": {"method": "r²SCAN", "program": "our DFT code", "energy_above_hull_meV_per_atom": 0, "magnetic_order": "none"}, "notes_on_the_results": {"notes": ["The highest energy at which Rb 4p holds most of the states is −9.77 eV, and the next band begins 1.65 eV above that.", "The rest of the states lies in shells that aren't named, such as most elements' outer s, or in no orbital, as between the atoms. At the conduction-band bottom it is so large that the named shells are a poor description. Most metals' empty p shells aren't projected on, so their neighbours' counts and shares take in part of that weight."]}, "run_times": {"this_property": ["Our DFT code, r²SCAN single point with density of states (26 atoms, 48 k-points, 432-point k-mesh for the density of states): 2.0 min on 16 vCPUs (Intel Xeon)."]}}